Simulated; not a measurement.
{"material": "P-6m2 MoC(10-10) on Cmc2₁ BaMgF₄(010)", "family": "metals on semiconductors and insulators", "design": {"substrate": "BaMgF4", "film": "MoC", "fit": 1}, "method": "One abrupt interface between two stoichiometric slabs in vacuum, at 0 K, with the film strained to the substrate. Indices are on the axes of each space group's standard setting. Each crystal was relaxed beforehand in r²SCAN+rVV10 in VASP. The learned potential PET-MAD ranked its faces and endings, and with D3 chose the arrangement, and but for magnetic metals and some other magnets set the film's thinning and inner displacements and each slab's far face, which DFT holds as they are. r²SCAN+rVV10 in our DFT code (PAW, 480 eV, dipole correction) relaxed up to 6 Å on each side of the interface, and the same atoms of each slab alone, for up to three pairs of endings. The values are those of the pair with the highest work of separation less the cost of its two cuts, which is the potential's less what the bare slabs gain in DFT. Band edges are those of the unstrained bulk crystals in HSE06, plus any spin–orbit shift from r²SCAN in VASP, lined up by the atoms' potentials in each slab's middle, and followed to the interface along any field there.", "check_against_measurements": {"summary": "The barriers were compared with published measurements on 249 pairs, whatever face was measured and with a pair's two barriers related by its measured gap, and were 0.45 eV off for electrons and 0.53 for holes (root mean square), with the largest misses on wide gaps. Their differences between two substrates under one metal beat predicting none, though for electrons only narrowly without the gaps of over 5 eV, but those between two metals on one substrate didn't: they were 0.44 eV off against 0.38, though 70% of those measured at 0.2 eV or more had the right sign. The works were compared with those of 62 pairs, mostly from liquid drops on ceramics or glass and then raised by 28% (the median by which the solid metals' calculated surface energies exceed their liquids' measured surface tensions), and were 0.76 J/m² too high on average, most of all on nitrides, SiC and diamond, and their differences were worse than predicting none (1.04 against 0.54 J/m²). The dipole is unchecked. Where two metals' barriers were calculated to differ by 0.65 eV or more, the measured difference was typically a third of that, so a ranking of metals is the calculation's, and may not hold in real contacts. The 25 electron barriers that were calculated at 0.6 eV or less, with 1.5 eV or more for holes, were 0.5 eV too low on average. About a fifth of the library was added after this comparison: most of its magnets, ordered alloys and semimetals, every crystal of over 24 atoms, and those with Pr, Nd or a noble gas. Eleven electron barriers with those metals, seven of them Cr's, were then 0.77 eV off, or 0.43 without Cr on BN, which was 2.2 eV too low. Three more were stopped unfinished.", "properties": {"electron barrier": {"bar": "missed, with an error in a change of substrate of 0.63 eV, against a bar of 0.40 and 1.31 for predicting no change", "least_change_taken_as_resolved": "0.65 eV"}, "hole barrier": {"bar": "missed, with an error in a change of substrate of 0.80 eV, against a bar of 0.40 and 1.71 for predicting no change", "least_change_taken_as_resolved": "0.8 eV"}}, "failed": {"a barrier's change between two metals on one substrate": "an error of 0.44 eV, against a bar of 0.40 and 0.38 for predicting no change", "work of separation": "an error in a change of 1.04 J/m², against a bar of 0.45 and 0.54 for predicting no change"}}, "known_limit": "Against measurements of liquid metals on crystals with a gap, this method's works of separation did worse than predicting no change. They are those of ideal, clean faces, and can be many times the measured ones, above all on diamond, SiC and nitrides. Our DFT code often warns that a k-mesh, which is shifted off Γ, lacks the crystal's symmetry. For 107 bulk crystals with that warning, the HSE06 gaps were within 0.1 eV of VASP's. Its effect on the slabs is untested.", "warnings": ["Nothing tests how far the two crystals would react in time, or whether this interface could be grown. Other faces, endings or oxygen contents can give very different values."], "substrate": {"formula": "BaMgF4", "space_group": "Cmc2_1", "lattice_lengths_A": [4.108, 14.245, 5.765], "face": "(010)", "cells_in_the_ending": 1, "outer_planes_before_relaxing": "F, F at 0.4 Å, Ba at 0.7 Å, MgF at 1.6 Å", "on_the_relaxed_bare_face": "each element's outermost atom lies at a depth of 0.0 Å for F, 0.9 Å for Ba and 1.4 Å for Mg", "hse06_gap_eV": 9.46, "r2scan_rvv10_gap_without_spin_orbit_coupling_eV": 8.11, "spin_orbit_coupling_included": true, "bare_ionisation_energy_eV": 10.17, "bare_electron_affinity_eV": 0.71}, "film": {"formula": "MoC", "space_group": "P-6m2", "lattice_lengths_A": [2.909, 2.909, 2.82], "face": "(10-10)", "cells_in_the_ending": 1, "outer_planes_before_relaxing": "C, Mo at 0.8 Å, C at 2.5 Å", "on_the_relaxed_bare_face": "each element's outermost atom lies at a depth of 0.0 Å for C and 0.6 Å for Mo", "note": "The lattice lengths are the unstrained crystal's, and the bare levels the strained film's.", "bare_work_function_eV": 5.58}, "fit": "6 cells of MoC(10-10) on 2 of BaMgF₄(010), with [1-210] along [001], in 47.4 Å² and 132 atoms; the film is strained by −0.9% and −2.9% in the plane and +1.1% along its normal", "values": {"electron_barrier_eV": 4.74, "hole_barrier_eV": 4.72, "work_of_separation_J_per_m2": 0.42, "shortest_distance_across_A": 2.9, "interface_dipole_eV": 0.13}, "standard_errors": {}, "definitions": {"electron_barrier_eV": "The substrate's conduction edge less the Fermi level.", "hole_barrier_eV": "The Fermi level less the substrate's valence edge.", "work_of_separation_J_per_m2": "The energy to part the interface into two relaxed slabs, with the film still strained.", "shortest_distance_across_A": "The shortest distance between an atom of the substrate and one of the film.", "interface_dipole_eV": "How far joining raises the film's levels against the substrate's, from where a common vacuum level puts them."}, "search": ["the learned potential PET-MAD, with D3's dispersion, relaxed 32 placings, and has a work of separation of 0.50 J/m² for this one", "BaMgF₄ ends, before relaxing and in one cell of its face, in F, F at 0.4 Å, Ba at 0.7 Å, MgF at 1.6 Å", "MoC ends, before relaxing and in one cell of its face, in C, Mo at 0.8 Å, C at 2.5 Å"], "other_endings": [], "bonding": "shortest distance across 2.90 Å (C–F, the film's atom first); contacts within 1.17 times their covalent radii and 0.7 Å of both atoms' shortest: C–Ba 6.3 per nm² at 3.24–3.39 Å, Mo–Ba 4.2 per nm² at 4.03–4.05 Å", "structure": {"cell_A": [[0.0, 5.765, 0.0], [-8.217, 0.0, 0.0], [0.0, 0.0, 46.08]], "symbols": "F F Ba Mg F F F F Mg Ba F F F F Ba Mg F F F F Mg Ba F F F F Ba Mg F F F F Mg Ba F F F F Ba Mg F F F F Mg Ba F F F F Ba Mg F F F F Mg Ba F F F F Ba Mg F F F F Mg Ba F F Mo C Mo C Mo C Mo C Mo C Mo C Mo C Mo C Mo C Mo C Mo C Mo C Mo C Mo C Mo C Mo C Mo C Mo C Mo C Mo C Mo C Mo C Mo C Mo C Mo C Mo C Mo C Mo C Mo C Mo C", "substrate_atoms": 72, "positions_from_the_learned_potential_A": [[-2.05, 4.31, 6.65], [-2.05, 1.43, 7.02], [-4.11, 2.89, 7.51], [-2.05, 5.61, 8.09], [-4.11, 5.57, 8.26], [-2.05, 3.89, 9.17], [-2.05, 0.96, 9.72], [-4.11, 2.66, 10.55], [-2.05, 2.69, 10.69], [-4.11, 5.75, 11.52], [-2.05, 4.2, 11.88], [-2.05, 1.51, 12.25], [-4.11, 4.4, 13.77], [-0.0, 1.32, 14.14], [-2.05, 2.87, 14.49], [-4.11, 5.57, 15.32], [-2.05, 5.54, 15.44], [-4.11, 3.82, 16.25], [-4.11, 0.94, 16.89], [-2.05, 2.66, 17.69], [-4.11, 2.69, 17.82], [-2.05, 5.75, 18.64], [-4.11, 4.2, 19.0], [-0.0, 1.51, 19.37], [-2.05, 4.4, 20.89], [-2.05, 1.32, 21.26], [-4.11, 2.86, 21.64], [-2.02, 5.57, 22.44], [-4.11, 5.55, 22.6], [-2.02, 3.86, 23.44], [-1.99, 1.01, 23.97], [-0.0, 2.67, 25.01], [-2.05, 2.71, 25.05], [-0.0, 5.75, 25.83], [-2.09, 4.27, 26.14], [-2.19, 1.43, 26.47], [-6.16, 4.31, 6.65], [-6.16, 1.43, 7.02], [-0.0, 2.89, 7.51], [-6.16, 5.61, 8.09], [-0.0, 5.57, 8.26], [-6.16, 3.89, 9.17], [-6.16, 0.96, 9.72], [-8.22, 2.66, 10.55], [-6.16, 2.69, 10.69], [-8.22, 5.75, 11.52], [-6.16, 4.2, 11.88], [-6.16, 1.51, 12.25], [-8.22, 4.4, 13.77], [-4.11, 1.32, 14.14], [-6.16, 2.87, 14.49], [-8.22, 5.57, 15.32], [-6.16, 5.54, 15.44], [-8.22, 3.82, 16.25], [-8.22, 0.94, 16.89], [-6.16, 2.66, 17.69], [-8.22, 2.69, 17.82], [-6.16, 5.75, 18.64], [-8.22, 4.2, 19.0], [-4.11, 1.51, 19.37], [-6.16, 4.4, 20.89], [-6.16, 1.32, 21.26], [-0.0, 2.85, 21.62], [-6.19, 5.57, 22.44], [-0.0, 5.54, 22.51], [-6.19, 3.86, 23.44], [-6.23, 1.01, 23.97], [-4.11, 2.69, 24.78], [-6.16, 2.71, 25.05], [-4.11, 5.7, 25.5], [-6.13, 4.27, 26.14], [-6.03, 1.43, 26.48], [-5.48, 1.51, 39.43], [-6.85, 0.07, 38.69], [-5.48, 0.07, 36.97], [-6.85, 4.39, 36.12], [-5.48, 1.51, 34.43], [-6.85, 0.07, 33.57], [-5.47, 0.07, 31.88], [-6.84, 4.4, 31.08], [-5.46, 4.41, 29.31], [-6.87, 0.06, 28.77], [-5.48, 4.39, 39.43], [-6.85, 2.95, 38.69], [-5.48, 2.95, 36.97], [-6.85, 1.51, 36.12], [-5.48, 4.39, 34.43], [-6.85, 2.95, 33.57], [-5.47, 2.95, 31.88], [-6.84, 1.5, 31.07], [-5.46, 1.5, 29.3], [-6.85, 2.96, 28.83], [-0.0, 1.51, 39.43], [-1.37, 0.07, 38.69], [-0.0, 0.07, 36.97], [-1.37, 4.39, 36.12], [-0.0, 1.51, 34.43], [-1.37, 0.07, 33.57], [-8.22, 0.07, 31.9], [-1.38, 4.4, 31.08], [-8.21, 4.4, 29.39], [-1.34, 0.06, 28.77], [-0.0, 4.39, 39.43], [-1.37, 2.95, 38.69], [-0.0, 2.95, 36.97], [-1.37, 1.51, 36.12], [-0.0, 4.39, 34.43], [-1.37, 2.95, 33.57], [-8.22, 2.95, 31.9], [-1.38, 1.5, 31.07], [-8.21, 1.51, 29.37], [-1.36, 2.96, 28.83], [-2.74, 1.51, 39.43], [-4.11, 0.07, 38.69], [-2.74, 0.07, 36.97], [-4.11, 4.39, 36.12], [-2.74, 1.51, 34.43], [-4.11, 0.07, 33.57], [-2.74, 0.07, 31.88], [-4.11, 4.41, 31.03], [-2.74, 4.41, 29.31], [-4.11, 0.06, 28.6], [-2.74, 4.39, 39.43], [-4.11, 2.95, 38.69], [-2.74, 2.95, 36.97], [-4.11, 1.51, 36.12], [-2.74, 4.39, 34.43], [-4.11, 2.95, 33.57], [-2.74, 2.95, 31.88], [-4.11, 1.5, 31.01], [-2.74, 1.49, 29.3], [-4.11, 2.95, 28.76]], "relaxed_positions_A": [[-2.05, 4.31, 6.65], [-2.05, 1.43, 7.02], [-4.11, 2.89, 7.51], [-2.05, 5.61, 8.09], [-4.11, 5.57, 8.26], [-2.05, 3.89, 9.17], [-2.05, 0.96, 9.72], [-4.11, 2.66, 10.55], [-2.05, 2.69, 10.69], [-4.11, 5.75, 11.52], [-2.05, 4.2, 11.88], [-2.05, 1.51, 12.25], [-4.11, 4.4, 13.77], [0.0, 1.32, 14.14], [-2.05, 2.87, 14.49], [-4.11, 5.57, 15.32], [-2.05, 5.54, 15.44], [-4.11, 3.82, 16.25], [-4.11, 0.94, 16.89], [-2.05, 2.66, 17.69], [-4.11, 2.69, 17.82], [-2.05, 5.75, 18.64], [-4.11, 4.2, 19.0], [0.0, 1.51, 19.37], [-2.05, 4.4, 20.89], [-2.05, 1.32, 21.26], [-4.11, 2.87, 21.65], [-2.03, 5.57, 22.44], [-4.11, 5.56, 22.62], [-2.02, 3.84, 23.4], [-2.0, 1.0, 23.97], [0.0, 2.68, 24.95], [-2.06, 2.72, 25.02], [0.0, 5.79, 25.74], [-2.06, 4.3, 26.09], [-2.17, 1.47, 26.49], [-6.16, 4.31, 6.65], [-6.16, 1.43, 7.02], [-0.0, 2.89, 7.51], [-6.16, 5.61, 8.09], [-0.0, 5.57, 8.26], [-6.16, 3.89, 9.17], [-6.16, 0.96, 9.72], [-8.22, 2.66, 10.55], [-6.16, 2.69, 10.69], [-8.22, 5.75, 11.52], [-6.16, 4.2, 11.88], [-6.16, 1.51, 12.25], [-8.22, 4.4, 13.77], [-4.11, 1.32, 14.14], [-6.16, 2.87, 14.49], [-8.22, 5.57, 15.32], [-6.16, 5.54, 15.44], [-8.22, 3.82, 16.25], [-8.22, 0.94, 16.89], [-6.16, 2.66, 17.69], [-8.22, 2.69, 17.82], [-6.16, 5.75, 18.64], [-8.22, 4.2, 19.0], [-4.11, 1.51, 19.37], [-6.16, 4.4, 20.89], [-6.16, 1.32, 21.26], [0.0, 2.86, 21.63], [-6.19, 5.57, 22.44], [0.0, 5.54, 22.55], [-6.2, 3.84, 23.4], [-6.22, 1.0, 23.97], [-4.11, 2.7, 24.76], [-6.16, 2.72, 25.02], [-4.11, 5.74, 25.55], [-6.15, 4.31, 26.09], [-6.05, 1.47, 26.49], [-5.48, 1.44, 39.59], [-6.85, 0.0, 38.84], [-5.48, 0.01, 37.13], [-6.85, 4.33, 36.27], [-5.48, 1.45, 34.58], [-6.85, 0.01, 33.73], [-5.47, 0.01, 32.04], [-6.84, 4.33, 31.21], [-5.48, 4.33, 29.48], [-6.86, 0.0, 28.85], [-5.48, 4.33, 39.59], [-6.85, 2.89, 38.84], [-5.48, 2.89, 37.13], [-6.85, 1.45, 36.27], [-5.48, 4.33, 34.58], [-6.85, 2.89, 33.73], [-5.47, 2.89, 32.04], [-6.84, 1.45, 31.21], [-5.48, 1.44, 29.46], [-6.86, 2.89, 28.89], [0.0, 1.44, 39.59], [-1.37, 0.0, 38.84], [0.0, 0.01, 37.13], [-1.37, 4.33, 36.27], [0.0, 1.45, 34.58], [-1.37, 0.01, 33.73], [-8.22, 0.01, 32.05], [-1.37, 4.33, 31.22], [-8.22, 4.33, 29.52], [-1.35, 0.0, 28.85], [0.0, 4.33, 39.59], [-1.37, 2.89, 38.84], [0.0, 2.89, 37.13], [-1.37, 1.45, 36.27], [0.0, 4.33, 34.58], [-1.37, 2.89, 33.73], [-8.22, 2.89, 32.05], [-1.37, 1.45, 31.21], [-8.22, 1.45, 29.51], [-1.36, 2.89, 28.89], [-2.74, 1.44, 39.59], [-4.11, 0.0, 38.84], [-2.74, 0.01, 37.13], [-4.11, 4.33, 36.27], [-2.74, 1.45, 34.58], [-4.11, 0.01, 33.73], [-2.74, 0.01, 32.04], [-4.11, 4.33, 31.19], [-2.74, 4.33, 29.48], [-4.11, -0.0, 28.79], [-2.74, 4.33, 39.59], [-4.11, 2.89, 38.84], [-2.74, 2.89, 37.13], [-4.11, 1.45, 36.27], [-2.74, 4.33, 34.58], [-4.11, 2.89, 33.73], [-2.74, 2.89, 32.04], [-4.11, 1.45, 31.18], [-2.74, 1.44, 29.46], [-4.11, 2.9, 28.85]], "largest_force_eV_per_A": 0.045}, "run_times": ["structure search with the learned potential PET-MAD and D3 (132 atoms): 151 s on 16 vCPUs (AMD EPYC).", "r²SCAN+rVV10 potentials and edges of a bulk crystal in our DFT code (12 atoms): 6 s on 16 vCPUs (AMD EPYC).", "HSE06 band edges of a bulk crystal in our DFT code (12 atoms): 13 s on 16 vCPUs (AMD EPYC).", "r²SCAN+rVV10 relaxation of a slab in our DFT code, 3 runs (60 to 132 atoms): 57 to 726 s each on 16 vCPUs (Intel Xeon).", "r²SCAN+rVV10 single point of a slab in our DFT code, 3 runs (60 to 132 atoms): 21 to 248 s each on 16 vCPUs (Intel Xeon)."]}